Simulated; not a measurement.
{"property": "how strain changes a point defect's energies", "host": "silicon", "formula": "Si", "defect": "As on a site of Si paired with an interstitial F", "symbol": "As_Si–F_i", "method": "Plane-wave PAW DFT, in a supercell of 256 sites with one k-point away from Γ, Gaussian smearing of 0.01 eV and no symmetry, at 0 K and without vibrations, dispersion or spin–orbit coupling. Each charge starts from its own lowest site, structure and spin, which a search of many sites, rebonded shapes and random moves had found in r²SCAN and HSE06, without strain and with an older build. HSE06 relaxed the atoms to 0.005 eV/Å without strain, and to 0.01 at each strain of the series. DD-r²SCAN and r²SCAN each moved the atoms again, without strain. Each method has its own lattice and elastic constants, and its cutoff's middle is 510 eV in HSE06, 570 eV in DD-r²SCAN and 570 eV in r²SCAN. DD-r²SCAN is a dielectric-dependent global hybrid on r²SCAN, whose 8.5% of exact exchange is the inverse of r²SCAN's optical permittivity. G₀W₀ gives only the slope of the host's gap, on r²SCAN's orbitals and lattice and among 6×6×6 k-points, and warned that its gap or screening isn't converged. Each relaxed cell was searched for lower electronic states. A strained one starts from the unstrained structure and magnetic order, so another form may come lower under strain. Dipoles come from the stress less the perfect supercell's, averaged over the defect's own symmetry. Charged formation energies have Kumagai and Oba's correction, with r²SCAN's static permittivity and its slope in the strain. Their dipoles take the band edge's own slope, in place of the program's estimated offset.", "known_error": "Against measurements, and as a share of their mean size, HSE06 missed the volumes of 12 dopants in Si, Ge, GaAs and diamond by 20% on average, the pressure shifts of 16 levels in Si, Ge, GaAs and InP by 19%, and the traceless dipoles of 6 defects in Si and diamond by 26%, with every clear sign right. Most of those levels' shifts are largely the band's own. No other host was checked, and so no oxide or nitride.", "definitions": "Strain and stress are positive in tension. The conventional cell's a lies along x and its b in the plane of x and y, and tensors are listed as xx, yy, zz, yz, xz and xy. The elastic dipole is minus the formation energy's slope in the strain, with the atoms' chemical potentials fixed. The relaxation volume is that energy's slope in the pressure, where 1 Å³ is 6.24 meV/GPa. It's the crystal's change of volume at a fixed number of sites. An atom's listed neighbours are only its nearest, and may leave out bonds that are over about a tenth longer. A charged defect's values depend on where its electrons go, and have the Fermi level tied to the valence band's top unless they name the conduction band. Where a strain splits either edge, dipoles and slopes take its mean, while the series takes the highest valence state and the lowest conduction one. Under biaxial strain the crystal is a film on the named plane with a free face, and under uniaxial stress a bar along the named direction with free sides, both by linear elasticity. Slopes are for the printed orientation under each equivalent plane or direction. The series takes at each sign the one that lowers the energy most, as if the defect could turn. Each charge is oriented and turned by itself, so the difference of two charges' printed slopes needn't be a level's.", "notes": ["At the charge +2: In the search this pair lay above its separated parts at every Fermi level, so it isn't bound, and would last only while they can't move."], "host_crystal": {"space_group": "Fd-3m", "a_b_c_Å": {"HSE06": [5.439, 5.439, 5.439], "DD-r²SCAN": [5.438, 5.438, 5.438], "r²SCAN": [5.444, 5.444, 5.444]}, "volume_per_atom_Å3": {"HSE06": 20.11, "DD-r²SCAN": 20.1, "r²SCAN": 20.17}, "bulk_modulus_GPa": {"HSE06": 98, "DD-r²SCAN": 99, "r²SCAN": 97}, "elastic_constants_in_HSE06_GPa": {"C11": 169, "C12": 63, "C44": 81}, "band_gap_eV": {"HSE06": 1.14, "DD-r²SCAN": 1.13, "r²SCAN": 0.77}, "gap_under_pressure_meV_per_GPa": {"HSE06": -17.8, "DD-r²SCAN": -17.0, "r²SCAN": -17.7, "G₀W₀": -15.4}, "dipole_to_add_per_unit_charge_for_the_conduction_band_in_HSE06_eV": [-1.7, -1.7, -1.7, 0.0, 0.0, 0.0]}, "states": [{"charge": 2, "net_spin_μB": 0, "structure_in_HSE06": {"point_group_within_0.04_Å": "m", "in_words": "One As has 4 Si at 2.38 to 2.44 Å, and lies 0.17 Å from a site of Si, which in the perfect crystal has 4 neighbours at a mean 2.35 Å. One F lies between the sites, with 2 Si at 1.72 to 1.78 Å. The host's other largest moves are Si by 0.58 Å and Si by 0.55 Å.", "nearest_atoms_Å": ["F 1.03 -1.03 0.25", "As -1.03 1.03 -0.25", "Si 0.15 -0.15 1.44", "Si 2.13 -2.13 -0.61", "Si -2.40 2.40 1.16", "Si -2.32 -0.48 -1.66", "Si 0.48 2.32 -1.66"]}, "Bader_charges_and_volumes_in_HSE06": "As -1.27 e and 28.1 Å³; F -0.98 e and 13.2 Å³", "elastic_dipole_eV": {"HSE06": [9.8, 9.8, 9.7, 4.1, -4.1, -4.0], "DD-r²SCAN": [9.7, 9.7, 9.6, 4.2, -4.2, -4.0], "r²SCAN": [9.6, 9.6, 9.5, 4.1, -4.1, -3.9]}, "relaxation_volume_Å3": {"HSE06": 15.9, "DD-r²SCAN": 15.6, "r²SCAN": 15.9}, "relaxation_volume_with_the_Fermi_level_at_the_conduction_band_Å3": {"HSE06": 10.3, "DD-r²SCAN": 10.2, "r²SCAN": 10.2}, "slopes_of_the_formation_energy": {"meV_per_%_of_biaxial_strain": {"(0 0 1)": {"HSE06": -124, "DD-r²SCAN": -123, "r²SCAN": -123}, "(0 1 0), (1 0 0)": {"HSE06": -122, "DD-r²SCAN": -121, "r²SCAN": -121}}, "meV_per_%_of_strain_under_uniaxial_stress": {"[1 1 0]": {"HSE06": -16, "DD-r²SCAN": -15, "r²SCAN": -16}, "[1 -1 0], [1 0 -1], [0 1 1]": {"HSE06": -101, "DD-r²SCAN": -101, "r²SCAN": -100}, "[1 0 1], [0 1 -1]": {"HSE06": -13, "DD-r²SCAN": -13, "r²SCAN": -13}}}}, {"charge": 0, "net_spin_μB": 0, "structure_in_HSE06": {"point_group_within_0.04_Å": "3m", "in_words": "One F lies between the sites, with 1 Si at 1.76 Å. One As has 3 Si at 2.41 Å and 1 Si at 2.64 Å, and lies on a site of Si, which in the perfect crystal has 4 neighbours at a mean 2.35 Å. The host's other largest moves are Si by 0.39 Å.", "nearest_atoms_Å": ["F -1.27 -1.27 1.27", "As 1.27 1.27 -1.27", "Si -0.25 -0.25 0.25", "Si -0.03 2.71 -2.71", "Si 2.71 -0.03 -2.71", "Si 2.71 2.71 0.03"]}, "Bader_charges_and_volumes_in_HSE06": "F -0.95 e and 10.3 Å³; As -1.11 e and 28.4 Å³", "elastic_dipole_eV": {"HSE06": [5.9, 5.9, 5.9, 0.1, 0.1, -0.1], "DD-r²SCAN": [6.0, 6.0, 6.0, 0.2, 0.2, -0.2], "r²SCAN": [6.0, 6.0, 6.0, 0.2, 0.2, -0.2]}, "relaxation_volume_Å3": {"HSE06": 9.6, "DD-r²SCAN": 9.8, "r²SCAN": 10.0}, "slopes_of_the_formation_energy": {"meV_per_%_of_biaxial_strain": {"(0 0 1), (0 1 0), (1 0 0)": {"HSE06": -74, "DD-r²SCAN": -76, "r²SCAN": -76}}, "meV_per_%_of_strain_under_uniaxial_stress": {"[1 1 0], [1 0 -1], [0 1 -1]": {"HSE06": -33, "DD-r²SCAN": -34, "r²SCAN": -34}, "[1 -1 0], [0 1 1], [1 0 1]": {"HSE06": -36, "DD-r²SCAN": -38, "r²SCAN": -38}}}}], "levels": [{"transition": "(+2/0)", "above_the_valence_band_eV": {"HSE06": 0.26, "DD-r²SCAN": 0.21, "r²SCAN": 0.02}, "growth_of_its_distance_from_the_valence_band_meV_per_GPa": {"HSE06": -20, "DD-r²SCAN": -18, "r²SCAN": -18}, "growth_of_its_distance_from_the_conduction_band_meV_per_GPa": {"HSE06": 2, "DD-r²SCAN": 1, "r²SCAN": 1}}], "agreement_of_the_methods": "Each of the defect's volumes and slopes has 3 methods. Of the 12 that aren't close to zero, they agree on every sign, and their range is a median 3% of the largest size. They agree on the order of the charges' volumes.", "series_in_HSE06": {"hydrostatic_pressure": {"volume_change_%": [-1.5, 0.0, 1.5], "pressure_GPa": [1.52, 0.0, -1.42], "band_gap_eV": [1.109, 1.136, 1.162], "charge_+2": {"change_in_formation_energy_meV": [149, 0, -144], "the_same_at_the_conduction_band_meV": [95, 0, -93], "mean_distance_from_As_to_its_4_nearest_Si_Å": [2.398, 2.411, 2.424], "mean_distance_from_F_to_its_2_nearest_Si_Å": [1.749, 1.752, 1.756]}, "charge_0": {"change_in_formation_energy_meV": [89, 0, -87], "mean_distance_from_F_to_its_1_nearest_Si_Å": [1.768, 1.763, 1.758], "mean_distance_from_As_to_its_4_nearest_Si_Å": [2.45, 2.467, 2.484]}, "(+2/0)_above_the_valence_band_eV": [0.231, 0.261, 0.289]}, "biaxial_strain_on_(0 0 1)_unless_another_is_named": {"strain_%": [-2.0, -1.0, 0.0, 1.0, 2.0], "stress_GPa": [-3.92, -1.9, 0.0, 1.8, 3.49], "volume_change_per_unit_strain": 1.26, "band_gap_eV": [0.89, 1.015, 1.136, 0.965, 0.8], "rise_of_the_valence_top_beyond_its_mean_slope_meV": [97, 46, 0, 86, 169], "what_spin–orbit_coupling_would_add_to_that_rise_meV": [0, 0, 0, -14, -15], "charge_+2": {"plane": ["(0 1 0)", "(0 1 0)", null, "(0 0 1)", "(0 0 1)"], "change_in_formation_energy_meV": [431, 213, 0, 46, 86], "the_same_at_the_conduction_band_meV": [-61, -30, 0, -296, -586], "mean_distance_from_As_to_its_4_nearest_Si_Å": [2.389, 2.4, 2.411, 2.421, 2.431], "mean_distance_from_F_to_its_2_nearest_Si_Å": [1.748, 1.75, 1.752, 1.756, 1.759]}, "charge_0": {"change_in_formation_energy_meV": [149, 74, 0, -73, -146], "mean_distance_from_F_to_its_1_nearest_Si_Å": [1.771, 1.767, 1.763, 1.759, 1.753], "mean_distance_from_As_to_its_4_nearest_Si_Å": [2.44, 2.453, 2.467, 2.481, 2.495]}, "(+2/0)_above_the_valence_band_eV": [0.12, 0.191, 0.261, 0.201, 0.145]}, "uniaxial_stress_along_[1 1 0]_unless_another_is_named": {"strain_%": [-1.0, 0.0, 1.0], "stress_GPa": [-1.76, 0.0, 1.7], "volume_change_per_unit_strain": 0.59, "band_gap_eV": [1.027, 1.136, 1.048], "rise_of_the_valence_top_beyond_its_mean_slope_meV": [74, 0, 40], "what_spin–orbit_coupling_would_add_to_that_rise_meV": [-13, 0, -5], "charge_+2": {"direction": ["[1 0 1]", null, "[1 0 -1]"], "change_in_formation_energy_meV": [160, 0, -23], "the_same_at_the_conduction_band_meV": [-58, 0, -199], "mean_distance_from_As_to_its_4_nearest_Si_Å": [2.406, 2.411, 2.417], "mean_distance_from_F_to_its_2_nearest_Si_Å": [1.753, 1.752, 1.756]}, "charge_0": {"direction": ["[1 1 0]", null, "[1 -1 0]"], "change_in_formation_energy_meV": [32, 0, -37], "mean_distance_from_F_to_its_1_nearest_Si_Å": [1.765, 1.763, 1.761], "mean_distance_from_As_to_its_4_nearest_Si_Å": [2.459, 2.467, 2.471]}, "(+2/0)_above_the_valence_band_eV": [0.196, 0.261, 0.254]}}, "run_times": ["HSE06 relaxation and search for lower states of the perfect supercell, in the DFT code (256 atoms): 48 s on one H200.", "HSE06 relaxation and search for lower states, in the DFT code (257 atoms): 52 s on one H200.", "HSE06 relaxations and searches for lower states under strain of the perfect supercell, in the DFT code, 7 runs (256 atoms): 78 to 147 s each on one H200.", "HSE06 relaxations and searches for lower states under strain, in the DFT code, 2 runs (257 atoms): 355 to 372 s each on one H200.", "HSE06 relaxation and search for lower states, in the DFT code (257 atoms): 56 s on one H100.", "DD-r²SCAN relaxation and search for lower states of the perfect supercell, in the DFT code (256 atoms): 62 s on one H200.", "DD-r²SCAN relaxation and search for lower states, in the DFT code, 2 runs (257 atoms): 71 to 77 s each on one H200.", "r²SCAN relaxation and search for lower states of the perfect supercell, in the DFT code (256 atoms): 229 s on 16 vCPUs (AMD EPYC).", "r²SCAN relaxation and search for lower states, in the DFT code, 2 runs (257 atoms): 178 to 274 s each on 16 vCPUs (AMD EPYC)."]}